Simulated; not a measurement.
{"formula": "Nb3Mn", "space_group": "Cmcm", "property": "orbital make-up of the electronic states", "method": {"name": "r²SCAN, with Löwdin's projections of the states", "program": "our DFT code", "known_error": "In our tests on 61 crystals, our DFT code and VASP agreed within 0.05 eV on a centre and 1 point on a share nine times in ten, but another choice of orbitals often changes a share by 10 to 60% of itself, and typically moves a centre by 0.1 eV, or by 0.3 for an early metal's d and 0.7 for a metal's p."}, "notes": ["Our DFT code projects the states on free atoms' orbitals, made orthogonal by Löwdin's method, and our own script averages over energy, so counts and shares are approximate.", "A shell's centre is the mean energy of the middle 80% of its filled states, over all its element's atoms, and its marks are the means around their 10% and 90% points. Its count includes its share of the bonds, so a formally empty shell has one too.", "Energies are from the Fermi level, and states are counted down to −12 eV, or −17 for Nb 4d. A shell may have gaps between its marks, so its centre is a mean and needn't be a level. Weight in a distant band can pull a mark far out, and the centre too.", "Densities of states are of both spins, and are converged to about 5%, except beside narrow peaks and in dips. Those at the Fermi level are averaged over about 0.1 eV, so beside a steep edge they take in its tail.", "The rest of the states lies in shells that aren't named, such as most elements' outer s, or in no orbital, as between the atoms. Most metals' empty p shells aren't projected on, so their neighbours' counts and shares take in part of that weight.", "The remaining notes are on the crystal's structure and ground state.", "r²SCAN can give a metal moments that are too large, or that the real one lacks, and can choose the wrong order."], "structure": {"cell": {"a": 6.419, "b": 9.23, "c": 4.536}, "sites": [["Nb", "4c", 0, 0.1289, 0.25], ["Nb", "8g", 0.2498, 0.8757, 0.25], ["Mn", "4c", 0, 0.6224, 0.25]], "relaxed_in": "r²SCAN", "starting_structure": "a guess, made by putting other elements into a known structure and scaling its cell"}, "values": {"filled_shells": {"Nb 4d": {"electrons_per_atom": 4.3, "centre_eV": -1.89, "lower_mark_eV": -3.7, "upper_mark_eV": -0.4}, "Mn 3d": {"electrons_per_atom": 5.6, "centre_eV": -2.4, "lower_mark_eV": -3.6, "upper_mark_eV": -0.6}}, "states_at_the_fermi_level_per_eV_per_atom": 0.87, "mean_states_per_eV_per_atom_in_ranges_from_the_fermi_level": {"−1.5 to 0 eV": 1.28, "−0.3 to 0 eV": 1.03, "0 to 0.3 eV": 0.85, "0 to 1.5 eV": 0.8}, "shares_at_the_fermi_level_percent": {"Nb 4d": 61, "Mn 3d": 24, "the rest": 15}, "states_at_the_fermi_level_per_eV_per_atom_of_its_element": {"Nb 4d": 0.71, "Mn 3d": 0.82}}, "ground_state": {"method": "r²SCAN", "program": "our DFT code", "energy_above_hull_meV_per_atom": 75, "magnetic_order": "antiferromagnetic"}, "notes_on_the_results": {"notes": ["Within 1.5 eV of the Fermi level the density of states, per eV and atom and averaged over about 0.1 eV, is highest (1.48) at −0.95 eV. Within 1.5 eV of the Fermi level it is lowest (0.41) at +1.40 eV."]}, "run_times": {"this_property": ["Our DFT code, r²SCAN single point with density of states (16 atoms, 192 k-points, 1,050-point k-mesh for the density of states, spin-polarised): 48 s on 16 vCPUs (AMD EPYC)."]}}